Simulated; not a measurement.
{"series": "Competing phases: a (hkl) superlattice of perovskite BaTiO₃ and CaTiO₃, with 1 and 1 planes of cations in turn, stress-free", "what_changes": "the layers' plane", "about": "These values are gathered from the members' own records, and the series may have further members that aren't given here. A pair of members is compared in the methods that have both. The methods disagree on it if two put it in opposite orders, each by more than any stated margin, and it's otherwise too close to tell if one is within that margin. Signs are counted likewise. A percentage is null where the mean size is within the margin. Agreement between methods doesn't show that they're right.", "quantities": [{"quantity": "its energy over the compounds into which it could split, in meV per formula unit", "methods_and_checks": ["DFT in VASP at 0 K, in small ordered cells, from structures that the learned potential PET-MAD proposed. Each functional has its own relaxations, but for HSE06, which is on the r²SCAN+rVV10 structures. For such cells it has no check against measurements."], "members": [{"member": "(001)", "r²SCAN+rVV10": 165.8, "PBEsol": 149.9, "LDA": 176.7, "HSE06": 132.8}, {"member": "(110)", "note": "The functionals end in different forms of the perovskite cell, whose framework's bonds number 48 in r²SCAN+rVV10, 40 in PBEsol and 48 in the LDA.", "r²SCAN+rVV10": 185.9, "PBEsol": 156.1, "LDA": 203.9, "HSE06": 122.0}, {"member": "(111)", "r²SCAN+rVV10": 233.5, "PBEsol": 197.0, "LDA": 224.3, "HSE06": 207.4}], "agreement": {"margin": 1.5, "all methods": {"on_each_member's_sign": {"agree": 3, "disagree": 0}, "on_each_pair's_order": {"agree": 2, "disagree": 1}}, "PBEsol against r²SCAN+rVV10": {"on_each_member's_sign": {"agree": 3, "disagree": 0}, "on_each_pair's_order": {"agree": 3, "disagree": 0}, "mean_difference": -27.4, "mean_absolute_difference_as_percent_of_the_mean_size": 14.0, "mean_absolute_difference_in_changes_between_members_as_percent_of_their_mean_size": 30.4}, "LDA against r²SCAN+rVV10": {"on_each_member's_sign": {"agree": 3, "disagree": 0}, "on_each_pair's_order": {"agree": 3, "disagree": 0}, "mean_difference": 6.57, "mean_absolute_difference_as_percent_of_the_mean_size": 6.5, "mean_absolute_difference_in_changes_between_members_as_percent_of_their_mean_size": 40.2}, "HSE06 against r²SCAN+rVV10": {"on_each_member's_sign": {"agree": 3, "disagree": 0}, "on_each_pair's_order": {"agree": 2, "disagree": 1}, "mean_difference": -41.0, "mean_absolute_difference_as_percent_of_the_mean_size": 21.0, "mean_absolute_difference_in_changes_between_members_as_percent_of_their_mean_size": 55.8}}}]}